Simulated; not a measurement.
{"material": "Amm2 BaTiO₃(010) on R-3m Bi₂Te₃(0001)", "family": "junctions of semiconductors and insulators", "design": {"substrate": "Bi2Te3", "film": "BaTiO3 Amm2", "fit": 1}, "method": "One abrupt interface between two stoichiometric slabs in vacuum, at 0 K, with the film strained to the substrate. Indices are on the axes of each space group's standard setting. Each crystal was relaxed beforehand in r²SCAN+rVV10 in VASP. The learned potential PET-MAD ranked its faces and endings, and with D3 chose the arrangement, and but for magnetic metals and some other magnets set the film's thinning and inner displacements and each slab's far face, which DFT holds as they are. r²SCAN+rVV10 in our DFT code (PAW, 480 eV, dipole correction) relaxed up to 6 Å on each side of the interface, and the same atoms of each slab alone, for up to three pairs of endings. The values are those of the pair with the highest work of separation less the cost of its two cuts, which is the potential's less what the bare slabs gain in DFT. Band edges are those of the unstrained bulk crystals in HSE06, plus any spin–orbit shift, lined up by the atoms' potentials in each slab's middle, and followed to the interface along any field there. The spin–orbit shifts of Bi₂Te₃ are HSE06's own, on that build. They're how far the whole zone's edges move, against the mean potential, when the coupling is turned on. The spin–orbit shifts of BaTiO₃ are from r²SCAN in VASP.", "check_against_measurements": {"summary": "The valence offsets were compared with published measurements on 103 pairs, whatever face was measured, and the conduction offsets on 40, many of them derived from measured gaps. They were 0.91 and 0.93 eV off (root mean square). Half of the valence offsets were within 0.38 eV, but 19 missed by over 1 eV, and the worst by 3.9 eV. Sorted afterwards, those with a face that is said to be made neutral by a partly filled plane, or with a warning of a field, did no better than predicting no change, and those with a gap of over 6 eV were about 1.2 eV off. The work and the dipole are unchecked. About a fifth of the library was added after this comparison: most of its magnets, ordered alloys and semimetals, every crystal of over 24 atoms, and those with Pr, Nd or a noble gas.", "properties": {"valence offset": {"bar": "missed, with a mean error in a change of 0.92 eV, against a bar of 0.35 and 1.76 for predicting no change", "least_change_taken_as_resolved": "0.95 eV"}, "conduction offset": {"bar": "missed, with a mean error in a change of 0.70 eV, against a bar of 0.35 and 1.42 for predicting no change", "least_change_taken_as_resolved": "0.95 eV"}}}, "known_limit": "Our DFT code often warns that a k-mesh, which is shifted off Γ, lacks the crystal's symmetry. For 107 bulk crystals with that warning, the HSE06 gaps were within 0.1 eV of VASP's. Its effect on the slabs is untested.", "warnings": ["Nothing tests how far the two crystals would react in time, or whether this interface could be grown. Other faces, endings or oxygen contents can give very different values."], "caution": "Some of these results are doubtful; see the notes after them.", "substrate": {"formula": "Bi2Te3", "space_group": "R-3m", "lattice_lengths_A": [4.393, 4.393, 31.582], "face": "(0001)", "cells_in_the_ending": 1, "outer_planes_before_relaxing": "Te, Bi at 1.7 Å", "on_the_relaxed_bare_face": "each element's outermost atom lies at a depth of 0.0 Å for Te and 1.7 Å for Bi", "hse06_gap_eV": 0.08, "r2scan_rvv10_gap_without_spin_orbit_coupling_eV": 0.72, "spin_orbit_coupling_included": true, "bare_ionisation_energy_eV": 5.3, "bare_electron_affinity_eV": 5.21}, "film": {"formula": "BaTiO3", "space_group": "Amm2", "lattice_lengths_A": [3.972, 5.668, 5.683], "face": "(010)", "cells_in_the_ending": 1, "outer_planes_before_relaxing": "O, BaTiO at 1.4 Å, O₂ at 2.8 Å (the cut goes through a plane of O₂, and leaves it partly filled, with O)", "on_the_relaxed_bare_face": "each element's outermost atom lies at a depth of 0.0 Å for O, 1.1 Å for Ba and 1.3 Å for Ti", "note": "The lattice lengths are the unstrained crystal's, and the bare levels the strained film's.", "hse06_gap_eV": 3.52, "r2scan_rvv10_gap_without_spin_orbit_coupling_eV": 2.44, "spin_orbit_coupling_included": true, "bare_ionisation_energy_eV": 7.23, "bare_electron_affinity_eV": 3.72}, "fit": "4 cells of BaTiO₃(010) on 5 of Bi₂Te₃(0001), with [100] along [10-10], in 83.6 Å² and 215 atoms; the film is strained by −3.4% and −4.2% in the plane and +2.3% along its normal", "values": {"valence_offset_eV": -2.04, "conduction_offset_eV": 1.39, "work_of_separation_J_per_m2": 0.33, "shortest_distance_across_A": 3.2, "interface_dipole_eV": -0.11, "alignment": "straddling (type I), with the lower conduction edge in Bi₂Te₃ and the higher valence edge in Bi₂Te₃"}, "standard_errors": {}, "definitions": {"valence_offset_eV": "The film's valence edge less the substrate's.", "conduction_offset_eV": "The film's conduction edge less the substrate's.", "work_of_separation_J_per_m2": "The energy to part the interface into two relaxed slabs, with the film still strained.", "shortest_distance_across_A": "The shortest distance between an atom of the substrate and one of the film.", "interface_dipole_eV": "How far joining raises the film's levels against the substrate's, from where a common vacuum level puts them."}, "search": ["the learned potential PET-MAD, with D3's dispersion, relaxed 32 placings, and has a work of separation of 0.38 J/m² for this one", "Bi₂Te₃ ends, before relaxing and in one cell of its face, in Te, Bi at 1.7 Å", "BaTiO₃ ends, before relaxing and in one cell of its face, in O, BaTiO at 1.4 Å, O₂ at 2.8 Å (the cut goes through a plane of O₂, and leaves it partly filled, with O)"], "other_endings": [], "bonding": "shortest distance across 3.20 Å (O–Te, the film's atom first); contacts within 1.17 times their covalent radii and 0.7 Å of both atoms' shortest: Ba–Te 3.6 per nm² at 3.67–3.80 Å", "structure": {"cell_A": [[0.0, 7.609, 0.0], [-10.983, -3.805, 0.0], [0.0, 0.0, 64.0]], "symbols": "Te Bi Te Bi Te Te Bi Te Bi Te Te Bi Te Bi Te Te Bi Te Bi Te Te Bi Te Bi Te Te Bi Te Bi Te Te Bi Te Bi Te Te Bi Te Bi Te Te Bi Te Bi Te Te Bi Te Bi Te Te Bi Te Bi Te Te Bi Te Bi Te Te Bi Te Bi Te Te Bi Te Bi Te Te Bi Te Bi Te O Ba Ti O O O Ba Ti O O O Ba Ti O O O Ba Ti O O O Ba Ti O O O Ba Ti O O O Ba Ti O O O Ba Ti O O O Ba Ti O O O Ba Ti O O O Ba Ti O O O Ba Ti O O O Ba Ti O O O Ba Ti O O O Ba Ti O O O Ba Ti O O O Ba Ti O O O Ba Ti O O O Ba Ti O O O Ba Ti O O O Ba Ti O O O Ba Ti O O O Ba Ti O O O Ba Ti O O O Ba Ti O O O Ba Ti O O O Ba Ti O O O Ba Ti O O", "substrate_atoms": 75, "positions_from_the_learned_potential_A": [[-8.78, 0.0, 6.56], [-6.58, 1.27, 8.27], [-8.78, 2.54, 10.33], [-8.79, 0.0, 12.37], [-6.59, 1.27, 14.09], [-8.79, 2.54, 17.1], [-6.59, 3.8, 18.82], [-6.59, 1.27, 20.86], [-8.79, 2.54, 22.89], [-6.59, 3.8, 24.61], [-6.59, 1.27, 27.63], [-8.79, 2.54, 29.34], [-8.8, -0.0, 31.35], [-6.61, 1.23, 33.38], [-8.77, 2.52, 35.09], [-4.39, 0.0, 6.56], [-2.19, 1.27, 8.27], [-4.39, 2.54, 10.33], [-4.39, 0.0, 12.37], [-2.2, 1.27, 14.09], [-4.39, 2.54, 17.1], [-2.2, 3.8, 18.82], [-2.2, 1.27, 20.86], [-4.39, 2.54, 22.89], [-2.2, 3.8, 24.61], [-2.2, 1.27, 27.63], [-4.39, 2.54, 29.34], [-4.4, 0.0, 31.36], [-2.21, 1.21, 33.43], [-4.44, 2.52, 35.06], [-6.58, 3.81, 6.56], [-4.39, 5.08, 8.27], [-6.59, -1.26, 10.33], [-6.59, 3.8, 12.37], [-4.39, 5.07, 14.09], [-6.59, -1.27, 17.1], [-4.39, -0.0, 18.82], [-4.39, 5.07, 20.86], [-6.59, -1.27, 22.89], [-4.39, -0.0, 24.61], [-4.39, 5.07, 27.63], [-6.59, -1.27, 29.34], [-6.57, 3.81, 31.43], [-4.4, 5.07, 33.49], [-6.6, -1.27, 35.18], [-10.98, -3.8, 6.56], [-8.78, -2.53, 8.27], [-10.98, -1.26, 10.33], [-10.98, -3.8, 12.37], [-8.79, -2.54, 14.09], [-10.98, -1.27, 17.1], [-8.79, -0.0, 18.82], [-8.79, -2.54, 20.86], [-10.98, -1.27, 22.89], [-8.79, -0.0, 24.61], [-8.79, -2.54, 27.63], [-0.0, 2.54, 29.34], [-10.97, -3.78, 31.4], [-8.79, -2.57, 33.46], [-0.05, 2.54, 35.07], [-2.19, 3.81, 6.56], [-10.98, 1.27, 8.27], [-2.19, 6.34, 10.33], [-2.2, 3.8, 12.37], [-0.0, 5.07, 14.09], [-2.2, 6.34, 17.1], [-0.0, 7.61, 18.82], [-0.0, 5.07, 20.86], [-2.2, 6.34, 22.89], [-0.0, 7.61, 24.61], [-10.98, 1.27, 27.63], [-2.2, 6.34, 29.34], [-2.22, 3.8, 31.4], [-0.01, 5.08, 33.41], [-2.13, 6.34, 35.19], [-3.85, 0.62, 57.44], [-5.21, -1.28, 56.37], [-2.66, 0.62, 56.15], [-2.27, 6.33, 56.29], [-3.8, 0.63, 54.75], [-1.0, 0.62, 54.77], [-2.47, 6.33, 53.28], [-10.8, -3.18, 53.33], [-5.14, -1.28, 53.32], [-1.04, 0.63, 51.89], [-3.78, 0.63, 51.84], [-5.22, -1.29, 50.41], [-2.54, 0.6, 50.42], [-2.4, 6.33, 50.42], [-3.78, 0.63, 48.99], [-1.04, 0.63, 48.94], [-2.48, 6.32, 47.52], [-10.78, -3.21, 47.52], [-5.15, -1.28, 47.52], [-1.04, 0.63, 46.09], [-3.78, 0.63, 46.04], [-5.22, -1.29, 44.62], [-2.54, 0.6, 44.62], [-2.4, 6.33, 44.62], [-3.78, 0.61, 43.21], [-1.05, 0.62, 43.12], [-2.47, 6.32, 41.75], [-10.8, -3.2, 41.69], [-5.15, -1.29, 41.7], [-0.99, 0.61, 40.25], [-3.8, 0.63, 40.3], [-5.21, -1.28, 38.64], [-2.65, 0.62, 38.91], [-2.27, 6.32, 38.8], [-3.81, 0.59, 37.6], [-9.34, -3.18, 57.44], [-10.7, 2.53, 56.37], [-8.16, 4.43, 56.15], [-7.76, 2.53, 56.29], [-9.29, -3.18, 54.75], [-6.49, 4.43, 54.77], [-7.97, 2.53, 53.28], [-5.31, 4.43, 53.33], [-10.63, 2.53, 53.32], [-6.53, 4.43, 51.89], [-9.27, -3.18, 51.84], [-10.71, 2.52, 50.41], [-8.03, 4.4, 50.42], [-7.89, 2.52, 50.42], [-9.27, -3.18, 48.99], [-6.53, 4.43, 48.94], [-7.97, 2.52, 47.52], [-5.28, 4.4, 47.52], [-10.64, 2.52, 47.52], [-6.53, 4.43, 46.09], [-9.27, -3.18, 46.04], [-10.71, 2.52, 44.62], [-8.03, 4.4, 44.62], [-7.89, 2.52, 44.62], [-9.27, -3.18, 43.22], [-6.54, 4.43, 43.13], [-7.97, 2.52, 41.76], [-5.31, 4.42, 41.7], [-10.64, 2.52, 41.75], [-6.48, 4.4, 40.25], [-9.29, -3.22, 40.3], [-10.7, 2.52, 38.47], [-8.14, 4.42, 38.91], [-7.76, 2.52, 38.72], [-9.31, -3.15, 37.59], [-3.85, 4.43, 57.44], [-5.21, 2.53, 56.37], [-2.66, 4.43, 56.15], [-2.27, 2.53, 56.29], [-3.8, 4.43, 54.75], [-1.0, 4.43, 54.77], [-2.47, 2.53, 53.28], [-10.8, 0.62, 53.33], [-5.14, 2.53, 53.32], [-1.04, 4.43, 51.89], [-3.78, 4.43, 51.84], [-5.22, 2.52, 50.41], [-2.54, 4.4, 50.42], [-2.4, 2.52, 50.42], [-3.78, 4.43, 48.99], [-1.04, 4.43, 48.94], [-2.48, 2.52, 47.52], [-10.78, 0.6, 47.52], [-5.15, 2.52, 47.52], [-1.04, 4.43, 46.09], [-3.78, 4.43, 46.04], [-5.22, 2.52, 44.62], [-2.54, 4.4, 44.62], [-2.4, 2.52, 44.62], [-3.79, 4.43, 43.22], [-1.05, 4.42, 43.12], [-2.47, 2.52, 41.76], [-10.8, 0.62, 41.69], [-5.14, 2.52, 41.74], [-0.99, 4.43, 40.25], [-3.8, 4.41, 40.3], [-5.2, 2.52, 38.63], [-2.65, 4.43, 38.91], [-2.28, 2.52, 38.76], [-3.82, 4.45, 37.6], [-9.34, 0.62, 57.44], [-10.7, -1.28, 56.37], [-8.16, 0.62, 56.15], [-7.76, -1.28, 56.29], [-9.29, 0.63, 54.75], [-6.49, 0.62, 54.77], [-7.97, -1.28, 53.28], [-5.31, 0.62, 53.33], [-10.63, -1.28, 53.32], [-6.53, 0.63, 51.89], [-9.27, 0.63, 51.84], [-10.71, -1.29, 50.41], [-8.03, 0.6, 50.42], [-7.89, -1.28, 50.42], [-9.27, 0.63, 48.99], [-6.53, 0.63, 48.94], [-7.97, -1.29, 47.52], [-5.28, 0.6, 47.52], [-10.64, -1.28, 47.52], [-6.53, 0.63, 46.09], [-9.27, 0.63, 46.04], [-10.71, -1.29, 44.62], [-8.03, 0.6, 44.62], [-7.89, -1.28, 44.62], [-9.27, 0.61, 43.21], [-6.54, 0.61, 43.13], [-7.97, -1.29, 41.76], [-5.31, 0.62, 41.7], [-10.63, -1.28, 41.7], [-6.48, 0.64, 40.26], [-9.29, 0.65, 40.29], [-10.7, -1.28, 38.7], [-8.14, 0.62, 38.91], [-7.77, -1.29, 38.83], [-9.3, 0.58, 37.59]], "relaxed_positions_A": [[-8.78, 0.0, 6.56], [-6.58, 1.27, 8.27], [-8.78, 2.54, 10.33], [-8.79, 0.0, 12.37], [-6.59, 1.27, 14.09], [-8.79, 2.54, 17.1], [-6.59, 3.8, 18.82], [-6.59, 1.27, 20.86], [-8.79, 2.54, 22.89], [-6.59, 3.8, 24.61], [-6.59, 1.27, 27.63], [-8.79, 2.54, 29.34], [-8.79, -0.02, 31.35], [-6.6, 1.25, 33.38], [-8.76, 2.51, 35.12], [-4.39, 0.0, 6.56], [-2.19, 1.27, 8.27], [-4.39, 2.54, 10.33], [-4.39, 0.0, 12.37], [-2.2, 1.27, 14.09], [-4.39, 2.54, 17.1], [-2.2, 3.8, 18.82], [-2.2, 1.27, 20.86], [-4.39, 2.54, 22.89], [-2.2, 3.8, 24.61], [-2.2, 1.27, 27.63], [-4.39, 2.54, 29.34], [-4.39, -0.02, 31.35], [-2.2, 1.22, 33.41], [-4.42, 2.51, 35.07], [-6.58, 3.81, 6.56], [-4.39, 5.08, 8.27], [-6.59, -1.26, 10.33], [-6.59, 3.8, 12.37], [-4.39, 5.07, 14.09], [-6.59, -1.27, 17.1], [-4.39, 0.0, 18.82], [-4.39, 5.07, 20.86], [-6.59, -1.27, 22.89], [-4.39, 0.0, 24.61], [-4.39, 5.07, 27.63], [-6.59, -1.27, 29.34], [-6.58, 3.81, 31.41], [-4.39, 5.05, 33.46], [-6.59, -1.29, 35.16], [-10.98, -3.8, 6.56], [-8.78, -2.53, 8.27], [-10.98, -1.26, 10.33], [-10.98, -3.8, 12.37], [-8.79, -2.54, 14.09], [-10.98, -1.27, 17.1], [-8.79, 0.0, 18.82], [-8.79, -2.54, 20.86], [-10.98, -1.27, 22.89], [-8.79, 0.0, 24.61], [-8.79, -2.54, 27.63], [0.0, 2.54, 29.34], [-10.97, -3.8, 31.39], [-8.79, -2.59, 33.46], [-0.05, 2.52, 35.09], [-2.19, 3.81, 6.56], [-10.98, 1.27, 8.27], [-2.19, 6.34, 10.33], [-2.2, 3.8, 12.37], [0.0, 5.07, 14.09], [-2.2, 6.34, 17.1], [0.0, 7.61, 18.82], [0.0, 5.07, 20.86], [-2.2, 6.34, 22.89], [0.0, 7.61, 24.61], [-10.98, 1.27, 27.63], [-2.2, 6.34, 29.34], [-2.2, 3.8, 31.39], [-0.0, 5.07, 33.41], [-2.15, 6.32, 35.16], [-3.85, 0.62, 57.46], [-5.21, -1.28, 56.39], [-2.67, 0.63, 56.17], [-2.27, 6.33, 56.31], [-3.8, 0.63, 54.77], [-1.0, 0.62, 54.79], [-2.48, 6.33, 53.3], [-10.8, -3.18, 53.36], [-5.14, -1.28, 53.34], [-1.04, 0.63, 51.91], [-3.78, 0.63, 51.86], [-5.22, -1.29, 50.44], [-2.54, 0.6, 50.44], [-2.4, 6.33, 50.44], [-3.78, 0.63, 49.01], [-1.04, 0.63, 48.96], [-2.48, 6.32, 47.54], [-10.78, -3.21, 47.54], [-5.15, -1.28, 47.54], [-1.04, 0.63, 46.11], [-3.78, 0.63, 46.06], [-5.22, -1.29, 44.64], [-2.54, 0.6, 44.64], [-2.4, 6.33, 44.64], [-3.79, 0.62, 43.23], [-1.05, 0.62, 43.14], [-2.47, 6.32, 41.76], [-10.79, -3.19, 41.73], [-5.14, -1.28, 41.73], [-0.99, 0.61, 40.28], [-3.79, 0.62, 40.31], [-5.2, -1.29, 38.7], [-2.65, 0.62, 38.91], [-2.27, 6.32, 38.8], [-3.83, 0.6, 37.62], [-9.34, -3.18, 57.46], [-10.7, 2.53, 56.39], [-8.16, 4.43, 56.17], [-7.76, 2.53, 56.31], [-9.29, -3.18, 54.77], [-6.49, 4.43, 54.79], [-7.97, 2.53, 53.3], [-5.31, 4.43, 53.36], [-10.63, 2.53, 53.34], [-6.53, 4.43, 51.91], [-9.27, -3.18, 51.86], [-10.71, 2.52, 50.44], [-8.03, 4.4, 50.44], [-7.9, 2.52, 50.44], [-9.27, -3.17, 49.01], [-6.53, 4.43, 48.96], [-7.97, 2.52, 47.54], [-5.29, 4.4, 47.54], [-10.64, 2.52, 47.54], [-6.53, 4.43, 46.11], [-9.27, -3.18, 46.06], [-10.71, 2.52, 44.64], [-8.03, 4.4, 44.64], [-7.9, 2.52, 44.64], [-9.28, -3.18, 43.23], [-6.54, 4.43, 43.14], [-7.96, 2.52, 41.76], [-5.3, 4.42, 41.73], [-10.64, 2.52, 41.75], [-6.49, 4.41, 40.28], [-9.28, -3.21, 40.31], [-10.7, 2.52, 38.64], [-8.14, 4.42, 38.91], [-7.75, 2.52, 38.74], [-9.33, -3.16, 37.62], [-3.85, 4.43, 57.46], [-5.21, 2.53, 56.39], [-2.67, 4.43, 56.17], [-2.27, 2.53, 56.31], [-3.8, 4.43, 54.77], [-1.0, 4.43, 54.79], [-2.48, 2.53, 53.3], [-10.8, 0.63, 53.36], [-5.14, 2.53, 53.34], [-1.04, 4.43, 51.91], [-3.78, 4.43, 51.86], [-5.22, 2.52, 50.44], [-2.54, 4.4, 50.44], [-2.4, 2.52, 50.44], [-3.78, 4.43, 49.01], [-1.04, 4.43, 48.96], [-2.48, 2.52, 47.54], [-10.78, 0.6, 47.54], [-5.15, 2.52, 47.54], [-1.04, 4.43, 46.11], [-3.78, 4.43, 46.06], [-5.22, 2.52, 44.64], [-2.54, 4.4, 44.64], [-2.4, 2.52, 44.64], [-3.79, 4.43, 43.23], [-1.05, 4.42, 43.14], [-2.47, 2.52, 41.76], [-10.79, 0.62, 41.73], [-5.14, 2.52, 41.74], [-0.99, 4.43, 40.28], [-3.79, 4.41, 40.31], [-5.2, 2.52, 38.7], [-2.65, 4.42, 38.91], [-2.27, 2.52, 38.77], [-3.83, 4.44, 37.62], [-9.34, 0.62, 57.46], [-10.7, -1.28, 56.39], [-8.16, 0.63, 56.17], [-7.76, -1.28, 56.31], [-9.29, 0.63, 54.77], [-6.49, 0.62, 54.79], [-7.97, -1.28, 53.3], [-5.31, 0.63, 53.36], [-10.63, -1.28, 53.34], [-6.53, 0.63, 51.91], [-9.27, 0.63, 51.86], [-10.71, -1.29, 50.44], [-8.03, 0.6, 50.44], [-7.9, -1.28, 50.44], [-9.27, 0.63, 49.01], [-6.53, 0.63, 48.96], [-7.97, -1.29, 47.54], [-5.29, 0.6, 47.54], [-10.64, -1.28, 47.54], [-6.53, 0.63, 46.11], [-9.27, 0.63, 46.06], [-10.71, -1.29, 44.64], [-8.03, 0.6, 44.64], [-7.9, -1.28, 44.64], [-9.28, 0.62, 43.23], [-6.54, 0.62, 43.14], [-7.96, -1.29, 41.76], [-5.3, 0.62, 41.73], [-10.63, -1.28, 41.72], [-6.49, 0.63, 40.28], [-9.28, 0.64, 40.31], [-10.69, -1.28, 38.75], [-8.14, 0.62, 38.91], [-7.76, -1.29, 38.82], [-9.32, 0.59, 37.61]], "largest_force_eV_per_A": 0.075}, "notes_on_the_results": {"warnings": ["Spin–orbit coupling may close or invert Bi₂Te₃'s gap, so its edges may be out by a few tenths of an eV.", "The slab of BaTiO₃ carries a field, by which its levels are put 0.12 eV lower at the interface than in its middle. The values are less sure for that.", "In the slab of BaTiO₃, the elements' potentials have shifted from the bulk's by amounts that differ by 0.36 eV, and their mean places its edges.", "BaTiO₃'s bare levels, and so the dipole, are those of its partly filled plane, and may be far from a real surface's. So may the line-up, where the crystals hardly bond.", "The comparison with measurements had no search of the whole zone, and took every spin–orbit shift from r²SCAN, so it doesn't test how the edges of Bi₂Te₃ are found here."]}, "run_times": ["structure search with the learned potential PET-MAD and D3 (215 atoms): 454 s on 16 vCPUs (AMD EPYC).", "r²SCAN+rVV10 potentials and edges of a bulk crystal in our DFT code, 2 runs (5 atoms): 7 to 17 s each on 16 vCPUs (AMD EPYC, Intel Xeon).", "HSE06 band edges of a bulk crystal in our DFT code, 2 runs (5 atoms): 10 to 19 s each on 16 vCPUs (AMD EPYC, Intel Xeon).", "r²SCAN+rVV10 relaxation of a slab in our DFT code, 3 runs (75 to 215 atoms): 61 to 1,622 s each on 16 vCPUs (AMD EPYC, Intel Xeon).", "r²SCAN+rVV10 single point of a slab in our DFT code, 3 runs (75 to 215 atoms): 112 to 635 s each on 16 vCPUs (Intel Xeon).", "HSE06 band edges of Bi₂Te₃, at listed points and over the zone, in our DFT code (5 atoms): 14 s on 16 vCPUs (AMD EPYC).", "HSE06 band edges of Bi₂Te₃ over the zone, without and with spin–orbit coupling, each started from r²SCAN, in our DFT code (5 atoms): 174 s on 16 vCPUs (Intel Xeon).", "HSE06 band edges of BaTiO₃, at listed points and over the zone, in our DFT code (5 atoms): 12 s on 16 vCPUs (Intel Xeon)."]}